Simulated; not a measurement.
{"formula": "Ca3PtGe3", "space_group": "C2/m", "property": "orbital make-up of the electronic states", "method": {"name": "r²SCAN, with Löwdin's projections of the states", "program": "our DFT code", "known_error": "In our tests on 61 crystals, our DFT code and VASP agreed within 0.05 eV on a centre and 1 point on a share nine times in ten, but another choice of orbitals often changes a share by 10 to 60% of itself, and typically moves a centre by 0.1 eV, or by 0.3 for an early metal's d and 0.7 for a metal's p."}, "notes": ["Our DFT code projects the states on free atoms' orbitals, made orthogonal by Löwdin's method, and our own script averages over energy, so counts and shares are approximate.", "A shell's centre is the mean energy of the middle 80% of its filled states, over all its element's atoms, and its marks are the means around their 10% and 90% points. Its count includes its share of the bonds, so a formally empty shell has one too.", "Energies are from the Fermi level, and states are counted down to −12 eV, or −17 for Ge 4s and Ge 4p. A shell may have gaps between its marks, so its centre is a mean and needn't be a level. Weight in a distant band can pull a mark far out, and the centre too.", "Densities of states are of both spins, and are converged to about 5%, except beside narrow peaks and in dips. Those at the Fermi level are averaged over about 0.1 eV, so beside a steep edge they take in its tail.", "The rest of the states lies in shells that aren't named, such as most elements' outer s, or in no orbital, as between the atoms. Most metals' empty p shells aren't projected on, so their neighbours' counts and shares take in part of that weight.", "The empty d shell of Ca is projected on for the shares, and not for the counts.", "The d shell of Ca is wide enough to take in part of the neighbours' states, so its weight at the Fermi level can be too high.", "These states are calculated without spin–orbit coupling, which would split Pt 5d."], "structure": {"cell": {"a": 10.68, "b": 4.419, "c": 14.225, "beta": 110.38}, "sites": [["Ca", "4i", 0.0345, 0, 0.3815], ["Ca", "4i", 0.1009, 0, 0.922], ["Ca", "4i", 0.2442, 0, 0.2318], ["Pt", "4i", 0.2486, 0, 0.608], ["Ge", "4i", 0.361, 0, 0.4615], ["Ge", "4i", 0.3916, 0, 0.9238], ["Ge", "4i", 0.4606, 0, 0.7677]], "relaxed_in": "r²SCAN", "starting_structure": "a guess, made by putting other elements into another crystal's structure, and relaxing or resizing it with learned potentials"}, "values": {"filled_shells": {"Pt 5d": {"electrons_per_atom": 9.1, "centre_eV": -3.46, "lower_mark_eV": -4.8, "upper_mark_eV": -1.8}, "Ge 4s": {"electrons_per_atom": 1.6, "centre_eV": -8.5, "lower_mark_eV": -10.4, "upper_mark_eV": -3.9}, "Ge 4p": {"electrons_per_atom": 3.5, "centre_eV": -2.48, "lower_mark_eV": -5.6, "upper_mark_eV": -0.6}}, "states_at_the_fermi_level_per_eV_per_atom": 0.27, "mean_states_per_eV_per_atom_in_ranges_from_the_fermi_level": {"−1.5 to 0 eV": 0.49, "−0.3 to 0 eV": 0.26, "0 to 0.3 eV": 0.3, "0 to 1.5 eV": 0.37}, "shares_at_the_fermi_level_percent": {"Ge 4p": 44, "Ca 3d": 32, "Pt 5d": 14, "Ge 4s": 3, "the rest": 8}, "states_at_the_fermi_level_per_eV_per_atom_of_its_element": {"Ca 3d": 0.2, "Pt 5d": 0.26, "Ge 4s": 0.016, "Ge 4p": 0.28}}, "ground_state": {"method": "r²SCAN", "program": "our DFT code", "energy_above_hull_meV_per_atom": 0, "magnetic_order": "none"}, "notes_on_the_results": {"notes": ["Within 1.5 eV of the Fermi level the density of states, per eV and atom and averaged over about 0.1 eV, is highest (0.71) at −1.20 eV. Within 1.5 eV of the Fermi level it is lowest (0.22) at the upper end of that range."]}, "run_times": {"this_property": ["Our DFT code, r²SCAN single point with density of states, 2 runs (14 atoms, 9×9×9 k-mesh, 16×16×16 k-mesh for the density of states): 3.3 to 4.1 min each on 16 vCPUs (AMD EPYC).", "Of these, the runs added for the analysis of the shells (methods run: r²SCAN) used 65 vCPU-minutes.", "Of these, the runs added for the analysis of the Fermi level (methods run: r²SCAN) used 52 vCPU-minutes.", "A calculation may also rest on runs that weren't added for it."]}}